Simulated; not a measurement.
{"formula": "RaLa2ZnO5", "space_group": "I4/mcm", "property": "band gap", "method": {"name": "HSE06, without phonons or spin–orbit coupling, but for the values that name the coupling", "program": "dft", "known_error": "In our tests on crystals other than halides to which it gave 4 to 6 eV, HSE06 missed 14 measured band gaps by 0.4 eV on average, nearly always too narrow, and 28 edges of absorption by as much, either way."}, "notes": ["The change that spin–orbit coupling makes to the gap is from HSE06 made self-consistent with it.", "Coordinates of k are in the reciprocal axes of the conventional cell.", "The remaining notes are on the crystal's structure and ground state.", "Nearly all the compounds of Ra from which the hull is built are copies of like elements' compounds, so a missing competing phase is likelier than usual."], "values": {"band_gap_eV": 4.65, "gap_type": "indirect", "valence_top_at": "Γ", "conduction_bottom_at": "zone-boundary point k = (0, 0, 1)", "least_direct_gap_eV": 4.93, "least_direct_gap_at": "zone-boundary point k = (0, 0, 1)", "band_gap_with_spin_orbit_eV": 4.59, "least_direct_gap_with_spin_orbit_eV": 4.91}, "structure": {"cell": {"a": 6.946, "c": 11.699}, "sites": [["Ra", "4a", 0, 0, 0.25], ["La", "8h", 0.1755, 0.6755, 0], ["Zn", "4b", 0, 0.5, 0.25], ["O", "4c", 0, 0, 0], ["O", "16l", 0.1428, 0.6428, 0.3677]], "relaxed_in": "r²SCAN", "starting_structure": "a guess, made by putting other elements into another crystal's structure, with its cell estimated from like compounds, by learned potentials and a fit to DFT's volumes"}, "ground_state": {"method": "r²SCAN", "program": "dft", "energy_above_hull_meV_per_atom": 0, "band_gap_eV": 3.6, "band_gap_with_spin_orbit_eV": 3.56, "magnetic_order": "none"}, "run_times": {"this_property": ["HSE06 single point with band energies (18 atoms, 16 k-points, bands at 4 k-points): 15 s on 16 vCPUs (AMD EPYC).", "HSE06 single point (18 atoms, 16 k-points): 18 s on 16 vCPUs (Intel Xeon).", "HSE06+SOC single point (18 atoms, 16 k-points): 4.8 min on 32 vCPUs (Intel Xeon).", "Together these used 2.7 vCPU-hours."]}}